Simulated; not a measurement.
{"series": "On the (111) face of a bixbyite oxide, BCl₃ converts the oxide: a metal atom leaves with Cl ligands, and the rest of the reagent stays", "what_changes": "the compound", "about": "These values are gathered from the members' own records, and the series may have further members that aren't given here. A pair of members is compared in the methods that have both. The methods disagree on it if two put it in opposite orders, each by more than any stated margin, and it's otherwise too close to tell if one is within that margin. Signs are counted likewise. A percentage is null where the mean size is within the margin. Agreement between methods doesn't show that they're right.", "quantities": [{"quantity": "the energy of the conversion, in eV", "methods_and_checks": ["A model of a step in thermal atomic layer etching. Materials and reagents are varied systematically, so this pair needn't be a known or workable etch. Each value is the energy of its equation's right side less the left, so a large positive one is a very unfavourable step. What isn't in square brackets is a gas. Each gas is the one written molecule, though some would condense or form dimers, as those of Al and Ga do strongly. A conversion counts from the free reagent and the bare surface, so it includes the binding of all that stays. The merely adsorbed reagent may lie far lower, so a negative value doesn't show that the oxide is etched. Plane-wave PAW DFT, with no zero-point terms. Learned potentials proposed the structures, r²SCAN+rVV10 converged them, and any other method is a single point on those. RPBE has no dispersion term, so can put a state that dispersion binds, as it does a large adsorbed molecule, far too high. This sort of step hasn't been checked against measurements on surfaces. With two or more ligands on the atom, one search alone can miss a far lower form. "], "members": [{"member": "In₂O₃", "note": "[surface] + BCl₃ → [converted surface] + InCl₃.", "r²SCAN+rVV10": 0.1, "HSE06-D3(BJ)": -0.03, "rev-vdW-DF2": -0.07, "RPBE": -0.33}, {"member": "Sc₂O₃", "note": "[surface] + BCl₃ → [converted surface] + ScCl₃.", "r²SCAN+rVV10": 1.35, "HSE06-D3(BJ)": 1.53, "rev-vdW-DF2": 1.31, "RPBE": 0.99, "ωB97M-V": 1.39}, {"member": "Y₂O₃", "note": "[surface] + BCl₃ → [converted surface] + YCl₃. In the converted surface, 2 of the surface's own O have changed site. That state's energy includes this, on which the methods can differ much.", "r²SCAN+rVV10": 0.8, "HSE06-D3(BJ)": 0.94, "rev-vdW-DF2": 0.85, "RPBE": 0.38, "ωB97M-V": 0.87}], "agreement": {"margin": 0.03, "all methods but RPBE": {"on_each_member's_sign": {"agree": 2, "disagree": 1}, "on_each_pair's_order": {"agree": 3, "disagree": 0}}, "all methods": {"on_each_member's_sign": {"agree": 2, "disagree": 1}, "on_each_pair's_order": {"agree": 3, "disagree": 0}}, "HSE06-D3(BJ) against r²SCAN+rVV10": {"on_each_member's_sign": {"agree": 2, "disagree": 0, "too_close_to_tell": 1}, "on_each_pair's_order": {"agree": 3, "disagree": 0}, "mean_difference": 0.0633, "mean_absolute_difference_as_percent_of_the_mean_size": 20.0, "mean_absolute_difference_in_changes_between_members_as_percent_of_their_mean_size": 24.8}, "rev-vdW-DF2 against r²SCAN+rVV10": {"on_each_member's_sign": {"agree": 2, "disagree": 1}, "on_each_pair's_order": {"agree": 3, "disagree": 0}, "mean_difference": -0.0533, "mean_absolute_difference_as_percent_of_the_mean_size": 11.6, "mean_absolute_difference_in_changes_between_members_as_percent_of_their_mean_size": 17.6}, "ωB97M-V against r²SCAN+rVV10": {"on_each_member's_sign": {"agree": 2, "disagree": 0}, "on_each_pair's_order": {"agree": 1, "disagree": 0}, "mean_difference": 0.055, "mean_absolute_difference_as_percent_of_the_mean_size": 5.1, "mean_absolute_difference_in_changes_between_members_as_percent_of_their_mean_size": 5.5}, "RPBE against r²SCAN+rVV10": {"on_each_member's_sign": {"agree": 2, "disagree": 1}, "on_each_pair's_order": {"agree": 3, "disagree": 0}, "mean_difference": -0.403, "mean_absolute_difference_as_percent_of_the_mean_size": 53.8, "mean_absolute_difference_in_changes_between_members_as_percent_of_their_mean_size": 5.6}}}]}